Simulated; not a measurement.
{"series": "The wires of Al3Ir (space group P6_3/mmc) along [10-10]", "what_changes": "the diameter, and with it the cross-section's shape and any surplus element", "about": "These values are gathered from the members' own records, and the series may have further members that aren't given here. A pair of members is compared in the methods that have both. The methods disagree on it if two put it in opposite orders, each by more than any stated margin, and it's otherwise too close to tell if one is within that margin. Signs are counted likewise. A percentage is null where the mean size is within the margin. Agreement between methods doesn't show that they're right.", "quantities": [{"quantity": "the ballistic conductance per area along [10-10], in 1/(fΩ m²)", "methods_and_checks": ["Plane-wave DFT in VASP, for perfect, free-standing cuts through the crystal, relaxed in r²SCAN in their shortest repeat, and scaled to each other method's lattice. PBEsol+SOC has spin–orbit coupling. Sizes are nominal. The ballistic conductance counts the open channels at 300 K, and isn't a resistivity. It hasn't been checked against measurements."], "members": [{"member": "0.46 nm, of Al6Ir2", "note": "An atom moved by 1.1 Å from the ideal cut, so this has partly rebuilt itself, and may no longer have the named faces or the crystal's packing. It has moments in r²SCAN, unlike the bulk in these runs. r²SCAN tends to overestimate a metal's moments, so they may be too large or spurious. PBEsol's state has some spin, which PBEsol+SOC leaves out, so their difference needn't have the size, or even the sign, of spin–orbit coupling's own effect. In r²SCAN the conductance changes by over half within 0.1 eV of the chemical potential, so a small error in the levels would move it much.", "r²SCAN": 0.523, "PBEsol": 1.57, "RPBE": 1.28, "PBEsol+SOC": 1.34}, {"member": "0.56 nm, of Al9Ir3", "note": "An atom moved by 1.4 Å from the ideal cut, so this has partly rebuilt itself, and may no longer have the named faces or the crystal's packing. In r²SCAN, PBEsol, RPBE and PBEsol+SOC it has a gap, so only thermal carriers conduct, and their number is very unsure, as these functionals usually underestimate gaps. The work function is then counted from within that gap.", "r²SCAN": 0.0443, "PBEsol": 0.072, "RPBE": 0.0568, "PBEsol+SOC": 0.121}, {"member": "0.79 nm, of Al18Ir6", "r²SCAN": 0.622, "PBEsol": 0.582, "RPBE": 0.57, "PBEsol+SOC": 0.506}, {"member": "0.92 nm, of Al24Ir8", "note": "An atom moved by 0.9 Å from the ideal cut, so this has partly rebuilt itself, and may no longer have the named faces or the crystal's packing.", "r²SCAN": 0.352, "PBEsol": 0.371, "RPBE": 0.367, "PBEsol+SOC": 0.358}], "agreement": {"margin": 0.007, "all methods": {"on_each_member's_sign": {"agree": 4, "disagree": 0}, "on_each_pair's_order": {"agree": 5, "disagree": 1}}, "PBEsol against r²SCAN": {"on_each_member's_sign": {"agree": 4, "disagree": 0}, "on_each_pair's_order": {"agree": 5, "disagree": 1}, "mean_difference": 0.263, "mean_absolute_difference_as_percent_of_the_mean_size": 73.6, "mean_absolute_difference_in_changes_between_members_as_percent_of_their_mean_size": 171.7}, "RPBE against r²SCAN": {"on_each_member's_sign": {"agree": 4, "disagree": 0}, "on_each_pair's_order": {"agree": 5, "disagree": 1}, "mean_difference": 0.183, "mean_absolute_difference_as_percent_of_the_mean_size": 54.3, "mean_absolute_difference_in_changes_between_members_as_percent_of_their_mean_size": 127.6}, "PBEsol+SOC against r²SCAN": {"on_each_member's_sign": {"agree": 4, "disagree": 0}, "on_each_pair's_order": {"agree": 5, "disagree": 1}, "mean_difference": 0.196, "mean_absolute_difference_as_percent_of_the_mean_size": 65.9, "mean_absolute_difference_in_changes_between_members_as_percent_of_their_mean_size": 150.7}}}, {"quantity": "the excess energy over the bulk and any surplus element, for the nominal surface, in J/m²", "methods_and_checks": ["Plane-wave DFT in VASP, for perfect, free-standing cuts through the crystal, relaxed in r²SCAN in their shortest repeat, and scaled to each other method's lattice. PBEsol+SOC has spin–orbit coupling. Sizes are nominal. The ballistic conductance counts the open channels at 300 K, and isn't a resistivity. It hasn't been checked against measurements."], "members": [{"member": "0.46 nm, of Al6Ir2", "note": "An atom moved by 1.1 Å from the ideal cut, so this has partly rebuilt itself, and may no longer have the named faces or the crystal's packing. It has moments in r²SCAN, unlike the bulk in these runs. r²SCAN tends to overestimate a metal's moments, so they may be too large or spurious. PBEsol's state has some spin, which PBEsol+SOC leaves out, so their difference needn't have the size, or even the sign, of spin–orbit coupling's own effect. In r²SCAN the conductance changes by over half within 0.1 eV of the chemical potential, so a small error in the levels would move it much.", "r²SCAN": 1.83, "PBEsol": 1.85, "RPBE": 1.5}, {"member": "0.56 nm, of Al9Ir3", "note": "An atom moved by 1.4 Å from the ideal cut, so this has partly rebuilt itself, and may no longer have the named faces or the crystal's packing. In r²SCAN, PBEsol, RPBE and PBEsol+SOC it has a gap, so only thermal carriers conduct, and their number is very unsure, as these functionals usually underestimate gaps. The work function is then counted from within that gap.", "r²SCAN": 1.83, "PBEsol": 1.86, "RPBE": 1.49}, {"member": "0.79 nm, of Al18Ir6", "r²SCAN": 1.84, "PBEsol": 1.85, "RPBE": 1.5}, {"member": "0.92 nm, of Al24Ir8", "note": "An atom moved by 0.9 Å from the ideal cut, so this has partly rebuilt itself, and may no longer have the named faces or the crystal's packing.", "r²SCAN": 1.77, "PBEsol": 1.8, "RPBE": 1.45}], "agreement": {"margin": 0.03, "all methods": {"on_each_member's_sign": {"agree": 4, "disagree": 0}, "on_each_pair's_order": {"agree": 3, "disagree": 0, "too_close_to_tell": 3}}, "PBEsol against r²SCAN": {"on_each_member's_sign": {"agree": 4, "disagree": 0}, "on_each_pair's_order": {"agree": 3, "disagree": 0, "too_close_to_tell": 3}, "mean_difference": 0.0225, "mean_absolute_difference_as_percent_of_the_mean_size": 1.2, "mean_absolute_difference_in_changes_between_members_as_percent_of_their_mean_size": 33.3}, "RPBE against r²SCAN": {"on_each_member's_sign": {"agree": 4, "disagree": 0}, "on_each_pair's_order": {"agree": 3, "disagree": 0, "too_close_to_tell": 3}, "mean_difference": -0.333, "mean_absolute_difference_as_percent_of_the_mean_size": 18.3, "mean_absolute_difference_in_changes_between_members_as_percent_of_their_mean_size": 33.3}}}]}